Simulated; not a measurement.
{"title": "Ordered monolayers of R–COOH (R = dodecyl) on bare Co(0001)", "method": "Plane-wave PAW DFT in VASP 6.6.1, at 0 K with no vibrations. rev-vdW-DF2 relaxed the structures, and r²SCAN+rVV10, optB88-vdW and BEEF-vdW are single points on those. The three vdW-DFs use VASP's recommended PAW datasets at 500 eV, and r²SCAN+rVV10 harder ones at 600 eV. The single points have real-space projectors, a dipole correction and on a metal a finer mesh of k-points than the relaxations. Smearing is Gaussian, of 0.15 eV on a metal and otherwise 0.03, and energies are extrapolated to none. At each density, rigid molecules with extended chains were packed from random starts, the learned potential PET-MAD-S with D3 relaxed and varied the best of those, and DFT relaxed the lowest few. The free molecule is the lowest of up to four conformers, with its chain extended. The face is a ferromagnet, with collinear spins.", "known_errors": "This kind of calculation missed our marks against measured monolayers, each of which was compared at its measured density, or else at the one with the lowest energy per molecule. For 33 layers the change of work function was off by 0.5 to 0.6 eV (69 to 87%, by the functional), mostly too negative, which is about as poor as guessing one value. Only 8 of those were measured from a clean face, and there rev-vdW-DF2 was off by 0.4 eV (56%). The tilts of 22 were off by 23° (109%), mostly too large. The thicknesses of 13 were off by 18%, and the densities of 18 by 19%, both mostly too small. The energies are unchecked. A second, harder search of 55 random layers found a packing over 0.1 eV lower for 3 of them, by up to 0.3 eV (16%). It moved their changes of work function, which depend strongly on the packing, by about 0.14 eV (12%) on average, and by up to 1.6 eV. Finer k-points moved 16 layers' energies by at most 0.02 eV (0.3% on average). The layer is a perfect crystal with at most three molecules in its cell, on a flat face. So small a cell can space the heads unevenly, which overstates a layer's crowding. A real layer has disordered chains, domains and pinholes, and may rebuild the face, as thiolates do on Cu, Ag and Au by binding adatoms. The search started from the stated form of the head, with acidic protons free to move, so another form may be lower. No barrier to forming the layer, or to its falling apart, was calculated. The energies leave out the entropy that a gas loses on binding, and any solvent, so they don't by themselves say which density forms. ", "face": {"name": "bare Co(0001)", "made": "The slab was cut from the bulk crystal, with 4 atomic layers. The lowest 2 are held at the bulk's places. It keeps the lattice constants of r²SCAN+rVV10, and was relaxed again in each layer's own cell."}, "molecule": {"formula": "C₁₃H₂₆O₂", "smiles": "OC(=O)CCCCCCCCCCCC", "R": "dodecyl"}, "equation": "R–COOH → RCOO* + ½ H₂", "notation": "* marks what is on the face, and a negative energy is downhill from the clean face and the gas. A tilt is from the face's normal, and the thickness runs from the clean face's highest atom to each molecule's highest, both other than H, and is averaged over the cell's molecules. The change of work function is that of the vacuum level over the face, against that under the slab. The change of moment is the whole cell's spin less the clean slab's, and is uncertain by about 0.2 μB, a third of a thiolate's.", "layers": [{"molecules_per_nm²": 5.44, "area_per_molecule_Å²": 18.4, "molecules_in_the_cell": 2, "k_points": "5×10, and 4×7 in r²SCAN+rVV10", "energy_of_the_equation_per_molecule_eV": {"rev-vdW-DF2": -1.94, "r²SCAN+rVV10": -2.05, "optB88-vdW": -2.47, "BEEF-vdW": -1.33}, "energy_per_area_in_rev-vdW-DF2_eV_per_nm²": -10.6, "change_of_work_function_eV": {"rev-vdW-DF2": -1.62, "r²SCAN+rVV10": -1.63, "optB88-vdW": -1.55, "BEEF-vdW": -1.4}, "change_of_moment_per_molecule_μB": {"rev-vdW-DF2": 0.0, "r²SCAN+rVV10": 0.2, "optB88-vdW": 0.0, "BEEF-vdW": 0.0}, "work_function_of_the_clean_slab_eV": {"rev-vdW-DF2": 5.23, "r²SCAN+rVV10": 5.12, "optB88-vdW": 5.24, "BEEF-vdW": 5.14}, "tilt_of_each_tail_degrees": [24, 24], "thickness_Å": 16.7, "gauche_bonds_within_the_cell's_tails": 0, "each_molecule's_bonds_to_the_face_Å": ["O–Co 1.99, O–Co 2.00", "O–Co 1.95, O–Co 2.01"], "packings_relaxed_with_the_potential": 80, "DFT's_other_packings_above_it_eV_per_molecule": [0.01, 0.06]}, {"molecules_per_nm²": 4.76, "area_per_molecule_Å²": 21.0, "molecules_in_the_cell": 1, "k_points": "8×10, and 6×7 in r²SCAN+rVV10", "energy_of_the_equation_per_molecule_eV": {"rev-vdW-DF2": -1.98, "r²SCAN+rVV10": -2.04, "optB88-vdW": -2.5, "BEEF-vdW": -1.52}, "energy_per_area_in_rev-vdW-DF2_eV_per_nm²": -9.4, "change_of_work_function_eV": {"rev-vdW-DF2": -1.61, "r²SCAN+rVV10": -1.65, "optB88-vdW": -1.54, "BEEF-vdW": -1.4}, "change_of_moment_per_molecule_μB": {"rev-vdW-DF2": 0.0, "r²SCAN+rVV10": 0.2, "optB88-vdW": -0.1, "BEEF-vdW": 0.0}, "work_function_of_the_clean_slab_eV": {"rev-vdW-DF2": 5.23, "r²SCAN+rVV10": 5.12, "optB88-vdW": 5.24, "BEEF-vdW": 5.14}, "tilt_of_each_tail_degrees": [34], "thickness_Å": 15.5, "gauche_bonds_within_the_cell's_tails": 0, "each_molecule's_bonds_to_the_face_Å": ["O–Co 1.96, O–Co 1.99"], "packings_relaxed_with_the_potential": 75, "DFT's_other_packings_above_it_eV_per_molecule": [0.06, 0.07]}, {"molecules_per_nm²": 3.81, "area_per_molecule_Å²": 26.3, "molecules_in_the_cell": 1, "k_points": "7×10, and 5×7 in r²SCAN+rVV10", "energy_of_the_equation_per_molecule_eV": {"rev-vdW-DF2": -1.97, "r²SCAN+rVV10": -2.02, "optB88-vdW": -2.45, "BEEF-vdW": -1.61}, "energy_per_area_in_rev-vdW-DF2_eV_per_nm²": -7.5, "change_of_work_function_eV": {"rev-vdW-DF2": -1.41, "r²SCAN+rVV10": -1.48, "optB88-vdW": -1.37, "BEEF-vdW": -1.25}, "change_of_moment_per_molecule_μB": {"rev-vdW-DF2": 0.0, "r²SCAN+rVV10": 0.4, "optB88-vdW": 0.0, "BEEF-vdW": 0.0}, "work_function_of_the_clean_slab_eV": {"rev-vdW-DF2": 5.22, "r²SCAN+rVV10": 5.12, "optB88-vdW": 5.23, "BEEF-vdW": 5.14}, "tilt_of_each_tail_degrees": [46], "thickness_Å": 13.4, "gauche_bonds_within_the_cell's_tails": 0, "each_molecule's_bonds_to_the_face_Å": ["O–Co 1.97, O–Co 1.98"], "packings_relaxed_with_the_potential": 78, "DFT's_other_packings_above_it_eV_per_molecule": [0.05, 0.16]}], "between_the_densities": {"molecules_per_nm²_with_the_lowest_energy_per_molecule": {"rev-vdW-DF2": 4.76, "r²SCAN+rVV10": 5.44, "optB88-vdW": 4.76, "BEEF-vdW": 3.81}, "one_density_is_within_0.05_eV_of_the_lowest_in_every_method": true, "energy_of_each_added_molecule_eV": {"from 3.81 to 4.76 per nm²": {"rev-vdW-DF2": -2.0, "r²SCAN+rVV10": -2.1, "optB88-vdW": -2.7, "BEEF-vdW": -1.2}, "from 4.76 to 5.44 per nm²": {"rev-vdW-DF2": -1.7, "r²SCAN+rVV10": -2.1, "optB88-vdW": -2.3, "BEEF-vdW": 0.0}}, "note": "An added molecule's energy is a small difference between two layers, which magnifies their errors several times."}, "structure_of_one_layer": {"molecules_per_nm²": 4.76, "cell_Å": [[-4.927, 0.0, 0.0], [0.0, -4.267, 0.0], [0.0, 0.0, 42.0]], "atoms_Å": ["Co -3.69 -0.71 1.00 held", "Co -2.46 -1.42 3.00 held", "Co -3.71 -0.72 5.02", "Co -2.46 -1.42 6.91", "Co -1.23 -0.71 1.00 held", "Co 0.00 -1.42 3.00 held", "Co -1.21 -0.70 5.05", "Co 0.03 -1.42 7.05", "Co -2.46 -2.84 1.00 held", "Co -1.23 -3.56 3.00 held", "Co -2.45 -2.85 5.02", "Co -1.26 -3.55 7.03", "Co 0.00 -2.84 1.00 held", "Co -3.69 -3.56 3.00 held", "Co -0.02 -2.83 5.06", "Co -3.69 -3.56 6.91", "O -6.27 -3.36 8.98", "C -5.50 -2.55 9.60", "O -4.77 -1.67 9.02", "C -5.40 -2.68 11.10", "C -6.71 -3.10 11.77", "C -6.51 -3.49 13.24", "C -7.81 -3.92 13.93", "C -7.60 -4.40 15.37", "C -8.89 -4.84 16.06", "C -8.67 -5.34 17.49", "C -9.95 -5.78 18.19", "C -9.71 -6.27 19.62", "C -10.98 -6.72 20.34", "C -10.72 -7.19 21.78", "C -11.98 -7.66 22.50", "H -4.63 -3.46 11.27", "H -5.00 -1.74 11.52", "H -7.44 -2.28 11.69", "H -7.14 -3.95 11.22", "H -6.07 -2.64 13.80", "H -5.78 -4.31 13.30", "H -8.27 -4.74 13.34", "H -8.53 -3.08 13.92", "H -6.88 -5.23 15.37", "H -7.13 -3.58 15.96", "H -9.36 -5.64 15.46", "H -9.61 -4.00 16.07", "H -8.19 -4.53 18.08", "H -7.94 -6.17 17.48", "H -10.67 -4.95 18.20", "H -10.42 -6.60 17.60", "H -9.23 -5.46 20.20", "H -8.98 -7.10 19.61", "H -11.71 -5.90 20.35", "H -11.45 -7.55 19.77", "H -9.98 -8.00 21.76", "H -10.25 -6.36 22.34", "H -11.76 -8.00 23.52", "H -12.46 -8.49 21.96", "H -12.72 -6.84 22.57"]}, "run_times": ["rev-vdW-DF2 relaxation of a molecule in VASP, with the learned potential PET-MAD-S choosing the steps, 2 runs (41 atoms): 335 to 336 s each on 32 vCPUs (AMD EPYC).", "single points of a molecule in VASP, in rev-vdW-DF2, optB88-vdW, BEEF-vdW (41 atoms): 373 s on 32 vCPUs (AMD EPYC).", "single points of a molecule in VASP, in r²SCAN+rVV10 (41 atoms): 443 s on 32 vCPUs (AMD EPYC).", "rev-vdW-DF2 relaxation of a molecule in VASP, with the learned potential PET-MAD-S choosing the steps (2 atoms): 160 s on 8 vCPUs (AMD EPYC).", "single points of a molecule in VASP, in rev-vdW-DF2, optB88-vdW, BEEF-vdW (2 atoms): 206 s on 8 vCPUs (AMD EPYC).", "single points of a molecule in VASP, in r²SCAN+rVV10 (2 atoms): 183 s on 8 vCPUs (AMD EPYC).", "search over packings with the learned potential PET-MAD-S and D3 (108 atoms): 1,264 s on 32 vCPUs (AMD EPYC).", "rev-vdW-DF2 relaxation in VASP, with the learned potential PET-MAD-S choosing the steps, 9 runs (56 to 108 atoms): 4,646 to 25,099 s each on 32 vCPUs (AMD EPYC, Intel Xeon).", "rev-vdW-DF2 relaxation in VASP, with the learned potential PET-MAD-S choosing the steps, 7 runs (16 to 28 atoms): 1,701 to 7,945 s each on 16 vCPUs (AMD EPYC).", "single points in VASP, in rev-vdW-DF2, optB88-vdW, BEEF-vdW, with spin, 8 runs (16 to 108 atoms): 2,452 to 9,280 s each on 32 vCPUs (AMD EPYC, Intel Xeon).", "single points in VASP, in r²SCAN+rVV10, with spin, 6 runs (16 to 108 atoms): 4,333 to 29,697 s each on 32 vCPUs (AMD EPYC, Intel Xeon).", "search over packings with the learned potential PET-MAD-S and D3, 2 runs (56 to 60 atoms): 360 to 468 s each on 16 vCPUs (AMD EPYC)."]}